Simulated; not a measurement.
{"material": "Pnma YF₃(010) on Fm-3m K₂Se(110)", "family": "junctions of semiconductors and insulators", "design": {"substrate": "K2Se", "film": "YF3", "fit": 1}, "method": "One abrupt interface between two stoichiometric slabs in vacuum, at 0 K, with the film strained to the substrate. Indices are on the axes of each space group's standard setting. Each crystal was relaxed beforehand in r²SCAN+rVV10 in VASP. The learned potential PET-MAD ranked its faces and endings, and with D3 chose the arrangement, and but for magnetic metals and some other magnets set the film's thinning and inner displacements and each slab's far face, which DFT holds as they are. r²SCAN+rVV10 in our DFT code (PAW, 480 eV, dipole correction) relaxed up to 6 Å on each side of the interface, and the same atoms of each slab alone, for up to three pairs of endings. The values are those of the pair with the highest work of separation less the cost of its two cuts, which is the potential's less what the bare slabs gain in DFT. Band edges are those of the unstrained bulk crystals in HSE06, plus any spin–orbit shift from r²SCAN in VASP, lined up by the atoms' potentials in each slab's middle, and followed to the interface along any field there.", "check_against_measurements": {"summary": "The valence offsets were compared with published measurements on 103 pairs, whatever face was measured, and the conduction offsets on 40, many of them derived from measured gaps. They were 0.91 and 0.93 eV off (root mean square). Half of the valence offsets were within 0.38 eV, but 19 missed by over 1 eV, and the worst by 3.9 eV. Sorted afterwards, those with a face that is said to be made neutral by a partly filled plane, or with a warning of a field, did no better than predicting no change, and those with a gap of over 6 eV were about 1.2 eV off. The work and the dipole are unchecked. About a fifth of the library was added after this comparison: most of its magnets, ordered alloys and semimetals, every crystal of over 24 atoms, and those with Pr, Nd or a noble gas.", "properties": {"valence offset": {"bar": "missed, with a mean error in a change of 0.92 eV, against a bar of 0.35 and 1.76 for predicting no change", "least_change_taken_as_resolved": "0.95 eV"}, "conduction offset": {"bar": "missed, with a mean error in a change of 0.70 eV, against a bar of 0.35 and 1.42 for predicting no change", "least_change_taken_as_resolved": "0.95 eV"}}}, "known_limit": "Our DFT code often warns that a k-mesh, which is shifted off Γ, lacks the crystal's symmetry. For 107 bulk crystals with that warning, the HSE06 gaps were within 0.1 eV of VASP's. Its effect on the slabs is untested.", "warnings": ["Nothing tests how far the two crystals would react in time, or whether this interface could be grown. Other faces, endings or oxygen contents can give very different values."], "substrate": {"formula": "K2Se", "space_group": "Fm-3m", "lattice_lengths_A": [7.636, 7.636, 7.636], "face": "(110)", "cells_in_the_ending": 1, "outer_planes_before_relaxing": "K₂Se, K₂Se at 2.7 Å", "on_the_relaxed_bare_face": "each element's outermost atom lies at a depth of 0.0 Å for K and 0.1 Å for Se", "hse06_gap_eV": 2.96, "r2scan_rvv10_gap_without_spin_orbit_coupling_eV": 2.48, "spin_orbit_coupling_included": true, "bare_ionisation_energy_eV": 4.56, "bare_electron_affinity_eV": 1.6}, "film": {"formula": "YF3", "space_group": "Pnma", "lattice_lengths_A": [6.37, 6.835, 4.34], "face": "(010)", "cells_in_the_ending": 1, "outer_planes_before_relaxing": "F₂, Y₂F₂ at 1.3 Å, F₂ at 2.6 Å", "on_the_relaxed_bare_face": "each element's outermost atom lies at a depth of 0.0 Å for F and 1.3 Å for Y", "note": "The lattice lengths are the unstrained crystal's, and the bare levels the strained film's.", "hse06_gap_eV": 10.31, "r2scan_rvv10_gap_without_spin_orbit_coupling_eV": 8.72, "spin_orbit_coupling_included": true, "bare_ionisation_energy_eV": 10.84, "bare_electron_affinity_eV": 0.52}, "fit": "3 cells of YF₃(010) on 2 of K₂Se(110), with [101] along [001], in 82.5 Å² and 186 atoms; the film is strained by +1.6% and −2.1% in the plane and +0.6% along its normal", "values": {"valence_offset_eV": -5.41, "conduction_offset_eV": 1.95, "work_of_separation_J_per_m2": 0.36, "shortest_distance_across_A": 2.56, "interface_dipole_eV": 0.88, "alignment": "straddling (type I), with the lower conduction edge in K₂Se and the higher valence edge in K₂Se"}, "standard_errors": {}, "definitions": {"valence_offset_eV": "The film's valence edge less the substrate's.", "conduction_offset_eV": "The film's conduction edge less the substrate's.", "work_of_separation_J_per_m2": "The energy to part the interface into two relaxed slabs, with the film still strained.", "shortest_distance_across_A": "The shortest distance between an atom of the substrate and one of the film.", "interface_dipole_eV": "How far joining raises the film's levels against the substrate's, from where a common vacuum level puts them."}, "search": ["the learned potential PET-MAD, with D3's dispersion, relaxed 32 placings, and has a work of separation of 0.47 J/m² for this one", "K₂Se ends, before relaxing and in one cell of its face, in K₂Se, K₂Se at 2.7 Å", "YF₃ ends, before relaxing and in one cell of its face, in F₂, Y₂F₂ at 1.3 Å, F₂ at 2.6 Å"], "other_endings": [], "bonding": "shortest distance across 2.56 Å (F–K, the film's atom first); contacts within 1.17 times their covalent radii and 0.7 Å of both atoms' shortest: F–K 8.5 per nm² at 2.56–2.98 Å, Y–Se 2.4 per nm² at 3.16–3.44 Å", "structure": {"cell_A": [[0.0, 7.636, 0.0], [-10.799, 0.0, 0.0], [0.0, 0.0, 51.2]], "symbols": "K K Se K K Se K K Se K K Se K K Se K K Se K K Se K K Se K K Se K K Se K K Se K K Se K K Se K K Se F F Y Y F F F F F F Y Y F F F F F F Y Y F F F F F F Y Y F F F F F F Y Y F F F F F F Y Y F F F F F F Y Y F F F F F F Y Y F F F F F F Y Y F F F F F F Y Y F F F F F F Y Y F F F F F F Y Y F F F F F F Y Y F F F F F F Y Y F F F F F F Y Y F F F F F F Y Y F F F F F F Y Y F F F F F F Y Y F F F F", "substrate_atoms": 42, "positions_from_the_learned_potential_A": [[-2.7, 1.77, 6.62], [-2.7, 5.87, 6.61], [-0.01, 7.63, 6.75], [-0.0, 5.72, 9.33], [-5.4, 1.92, 9.33], [-2.71, 3.82, 9.21], [-2.7, 1.91, 11.98], [-2.7, 5.73, 11.98], [-5.4, 0.0, 11.98], [-5.4, 5.73, 14.68], [-0.0, 1.91, 14.68], [-2.7, 3.82, 14.68], [-2.7, 1.91, 17.38], [-2.7, 5.73, 17.38], [-5.4, 0.0, 17.38], [-5.44, 5.76, 20.11], [-5.4, 1.95, 20.11], [-2.71, 3.83, 20.02], [-2.61, 1.87, 22.7], [-2.72, 5.88, 22.59], [-5.39, 0.06, 22.75], [-8.1, 1.77, 6.62], [-8.1, 5.87, 6.61], [-5.41, 7.63, 6.75], [-5.4, 5.72, 9.33], [-0.0, 1.92, 9.33], [-8.11, 3.82, 9.21], [-8.1, 1.91, 11.98], [-8.1, 5.73, 11.98], [0.0, 0.0, 11.98], [0.0, 5.73, 14.68], [-5.4, 1.91, 14.68], [-8.1, 3.82, 14.68], [-8.1, 1.91, 17.38], [-8.1, 5.73, 17.38], [0.0, 0.0, 17.38], [-10.76, 5.69, 20.05], [-10.76, 1.93, 20.06], [-8.08, 3.81, 20.05], [-8.13, 1.78, 22.82], [-8.12, 5.67, 22.85], [-10.75, 7.6, 22.59], [-2.81, 2.64, 44.59], [-5.38, 0.64, 44.59], [-3.06, 4.46, 43.31], [-3.59, 1.01, 43.31], [-1.37, 0.59, 43.37], [-4.19, 6.41, 43.37], [-5.39, 0.71, 41.99], [-2.74, 2.66, 41.98], [-0.31, 2.23, 41.16], [-3.0, 0.32, 41.16], [-2.6, 6.11, 39.85], [-2.18, 2.0, 39.85], [-4.42, 2.41, 39.84], [-1.46, 4.14, 39.84], [-3.03, 0.31, 38.56], [-0.3, 2.21, 38.56], [-2.7, 2.64, 37.7], [-5.42, 0.74, 37.69], [-3.14, 4.48, 36.41], [-3.54, 0.95, 36.41], [-1.31, 0.53, 36.41], [-4.27, 6.45, 36.41], [-5.43, 0.75, 35.12], [-2.7, 2.64, 35.12], [-0.3, 2.21, 34.26], [-3.03, 0.31, 34.26], [-2.59, 6.1, 32.97], [-2.19, 2.0, 32.97], [-4.42, 2.42, 32.97], [-1.46, 4.14, 32.97], [-3.03, 0.31, 31.69], [-0.3, 2.21, 31.69], [-2.7, 2.64, 30.82], [-5.42, 0.74, 30.82], [-3.13, 4.47, 29.58], [-3.58, 0.93, 29.58], [-1.31, 0.54, 29.52], [-4.29, 6.42, 29.52], [-5.42, 0.66, 28.19], [-2.71, 2.62, 28.27], [-0.3, 2.23, 27.42], [-3.06, 0.3, 27.45], [-2.7, 6.13, 26.21], [-2.13, 1.95, 26.22], [-4.31, 2.36, 25.95], [-1.51, 4.24, 26.17], [-2.9, 0.31, 24.87], [-0.53, 2.48, 24.79], [-6.41, 5.19, 44.59], [-8.98, 3.19, 44.59], [-6.66, 7.0, 43.31], [-7.18, 3.56, 43.31], [-4.97, 3.14, 43.37], [-7.79, 1.32, 43.37], [-8.98, 3.26, 41.99], [-6.34, 5.21, 41.98], [-3.91, 4.78, 41.16], [-6.6, 2.86, 41.16], [-6.2, 1.02, 39.85], [-5.78, 4.54, 39.85], [-8.02, 4.96, 39.84], [-5.06, 6.69, 39.84], [-6.63, 2.86, 38.56], [-3.9, 4.75, 38.56], [-6.3, 5.18, 37.7], [-9.02, 3.29, 37.69], [-6.74, 7.03, 36.41], [-7.14, 3.5, 36.41], [-4.91, 3.08, 36.41], [-7.87, 1.36, 36.41], [-9.03, 3.29, 35.12], [-6.3, 5.18, 35.12], [-3.9, 4.75, 34.26], [-6.63, 2.86, 34.26], [-6.19, 1.01, 32.97], [-5.79, 4.54, 32.97], [-8.02, 4.97, 32.97], [-5.06, 6.68, 32.97], [-6.63, 2.86, 31.69], [-3.9, 4.75, 31.69], [-6.3, 5.18, 30.82], [-9.02, 3.29, 30.82], [-6.75, 7.02, 29.49], [-7.13, 3.47, 29.53], [-4.92, 3.06, 29.51], [-7.87, 1.35, 29.52], [-8.99, 3.28, 28.21], [-6.38, 5.13, 28.16], [-3.93, 4.69, 27.43], [-6.58, 2.7, 27.27], [-6.11, 0.88, 25.82], [-5.71, 4.35, 26.07], [-7.88, 4.76, 25.81], [-5.07, 6.57, 26.06], [-6.46, 2.82, 24.64], [-3.8, 4.78, 24.78], [-10.01, 0.1, 44.59], [-1.78, 5.73, 44.59], [-10.26, 1.91, 43.31], [-10.78, 6.1, 43.31], [-8.57, 5.68, 43.37], [-0.59, 3.86, 43.37], [-1.79, 5.8, 41.99], [-9.94, 0.12, 41.98], [-7.51, 7.32, 41.16], [-10.2, 5.41, 41.16], [-9.8, 3.56, 39.85], [-9.38, 7.09, 39.85], [-0.82, 7.51, 39.84], [-8.66, 1.6, 39.84], [-10.23, 5.4, 38.56], [-7.5, 7.3, 38.56], [-9.9, 0.09, 37.7], [-1.82, 5.83, 37.69], [-10.34, 1.94, 36.41], [-10.74, 6.04, 36.41], [-8.51, 5.62, 36.41], [-0.67, 3.9, 36.41], [-1.83, 5.84, 35.12], [-9.9, 0.09, 35.12], [-7.5, 7.3, 34.26], [-10.23, 5.4, 34.26], [-9.79, 3.56, 32.97], [-9.39, 7.09, 32.97], [-0.82, 7.51, 32.97], [-8.66, 1.59, 32.97], [-10.23, 5.4, 31.69], [-7.5, 7.3, 31.69], [-9.9, 0.09, 30.82], [-1.82, 5.83, 30.82], [-10.32, 1.94, 29.57], [-10.74, 6.06, 29.55], [-8.51, 5.63, 29.52], [-0.65, 3.92, 29.51], [-1.83, 5.83, 28.27], [-9.89, 0.14, 28.23], [-7.55, 7.38, 27.23], [-10.14, 5.48, 27.38], [-9.9, 3.66, 26.15], [-9.49, 7.2, 26.01], [-0.86, 7.52, 26.18], [-8.86, 1.75, 25.76], [-10.09, 5.37, 24.82], [-7.72, 7.39, 24.73]], "relaxed_positions_A": [[-2.7, 1.77, 6.62], [-2.7, 5.87, 6.61], [-0.01, 7.63, 6.75], [-0.0, 5.72, 9.33], [-5.4, 1.92, 9.33], [-2.71, 3.82, 9.21], [-2.7, 1.91, 11.98], [-2.7, 5.73, 11.98], [-5.4, 0.0, 11.98], [-5.4, 5.73, 14.68], [0.0, 1.91, 14.68], [-2.7, 3.82, 14.68], [-2.7, 1.91, 17.38], [-2.7, 5.73, 17.38], [-5.4, 0.0, 17.38], [-5.43, 5.78, 20.1], [-5.39, 1.96, 20.08], [-2.69, 3.84, 20.08], [-2.56, 1.87, 22.7], [-2.72, 5.91, 22.6], [-5.37, 0.13, 22.78], [-8.1, 1.77, 6.62], [-8.1, 5.87, 6.61], [-5.41, 7.63, 6.75], [-5.4, 5.72, 9.33], [-0.0, 1.92, 9.33], [-8.11, 3.82, 9.21], [-8.1, 1.91, 11.98], [-8.1, 5.73, 11.98], [0.0, 0.0, 11.98], [0.0, 5.73, 14.68], [-5.4, 1.91, 14.68], [-8.1, 3.82, 14.68], [-8.1, 1.91, 17.38], [-8.1, 5.73, 17.38], [0.0, 0.0, 17.38], [-10.75, 5.71, 20.06], [-10.76, 1.91, 20.06], [-8.08, 3.82, 20.09], [-8.12, 1.82, 22.78], [-8.09, 5.69, 22.79], [-10.7, 7.61, 22.71], [-2.82, 2.63, 44.56], [-5.39, 0.63, 44.56], [-3.07, 4.45, 43.29], [-3.6, 1.0, 43.29], [-1.38, 0.58, 43.35], [-4.2, 6.4, 43.34], [-5.4, 0.7, 41.96], [-2.76, 2.65, 41.96], [-0.33, 2.22, 41.13], [-3.01, 0.3, 41.13], [-2.61, 6.1, 39.83], [-2.19, 1.98, 39.83], [-4.43, 2.4, 39.82], [-1.47, 4.13, 39.82], [-3.04, 0.3, 38.53], [-0.31, 2.19, 38.53], [-2.71, 2.63, 37.67], [-5.44, 0.73, 37.67], [-3.15, 4.47, 36.38], [-3.55, 0.94, 36.38], [-1.32, 0.52, 36.38], [-4.29, 6.44, 36.38], [-5.44, 0.74, 35.1], [-2.71, 2.63, 35.1], [-0.32, 2.19, 34.23], [-3.04, 0.3, 34.23], [-2.6, 6.09, 32.94], [-2.2, 1.98, 32.94], [-4.43, 2.41, 32.94], [-1.47, 4.13, 32.94], [-3.04, 0.3, 31.66], [-0.31, 2.19, 31.66], [-2.71, 2.63, 30.79], [-5.44, 0.73, 30.79], [-3.13, 4.46, 29.55], [-3.6, 0.94, 29.54], [-1.32, 0.54, 29.52], [-4.29, 6.41, 29.51], [-5.42, 0.66, 28.18], [-2.73, 2.62, 28.26], [-0.32, 2.23, 27.42], [-3.07, 0.29, 27.45], [-2.72, 6.12, 26.19], [-2.14, 1.93, 26.21], [-4.33, 2.35, 25.95], [-1.53, 4.23, 26.18], [-2.9, 0.3, 24.88], [-0.55, 2.47, 24.81], [-6.42, 5.17, 44.56], [-8.99, 3.18, 44.56], [-6.67, 6.99, 43.29], [-7.2, 3.54, 43.29], [-4.98, 3.13, 43.35], [-7.8, 1.3, 43.34], [-9.0, 3.24, 41.96], [-6.36, 5.19, 41.96], [-3.93, 4.77, 41.13], [-6.61, 2.85, 41.13], [-6.21, 1.01, 39.83], [-5.79, 4.53, 39.83], [-8.03, 4.95, 39.82], [-5.07, 6.67, 39.82], [-6.64, 2.84, 38.53], [-3.91, 4.74, 38.53], [-6.31, 5.17, 37.67], [-9.03, 3.28, 37.67], [-6.75, 7.02, 36.38], [-7.15, 3.49, 36.38], [-4.92, 3.06, 36.38], [-7.89, 1.35, 36.38], [-9.04, 3.28, 35.1], [-6.31, 5.17, 35.1], [-3.92, 4.74, 34.23], [-6.64, 2.85, 34.23], [-6.2, 1.0, 32.94], [-5.8, 4.53, 32.94], [-8.03, 4.95, 32.94], [-5.07, 6.67, 32.94], [-6.64, 2.84, 31.66], [-3.91, 4.74, 31.66], [-6.31, 5.17, 30.79], [-9.03, 3.28, 30.79], [-6.76, 7.02, 29.43], [-7.14, 3.47, 29.49], [-4.92, 3.06, 29.51], [-7.87, 1.34, 29.52], [-9.0, 3.26, 28.2], [-6.39, 5.13, 28.15], [-3.95, 4.69, 27.43], [-6.58, 2.71, 27.29], [-6.13, 0.86, 25.75], [-5.72, 4.34, 26.06], [-7.89, 4.74, 25.85], [-5.08, 6.56, 26.08], [-6.5, 2.82, 24.65], [-3.82, 4.77, 24.79], [-10.02, 0.08, 44.56], [-1.79, 5.72, 44.56], [-10.27, 1.9, 43.29], [-10.8, 6.09, 43.29], [-8.58, 5.67, 43.35], [-0.6, 3.85, 43.34], [-1.8, 5.79, 41.96], [-9.96, 0.1, 41.96], [-7.53, 7.31, 41.13], [-10.21, 5.39, 41.13], [-9.81, 3.55, 39.83], [-9.39, 7.07, 39.83], [-0.83, 7.49, 39.82], [-8.67, 1.58, 39.82], [-10.24, 5.39, 38.53], [-7.51, 7.28, 38.53], [-9.91, 0.08, 37.67], [-1.84, 5.82, 37.67], [-10.35, 1.93, 36.38], [-10.75, 6.03, 36.38], [-8.52, 5.61, 36.38], [-0.69, 3.89, 36.38], [-1.84, 5.83, 35.1], [-9.91, 0.08, 35.1], [-7.52, 7.28, 34.23], [-10.24, 5.39, 34.23], [-9.8, 3.55, 32.94], [-9.4, 7.07, 32.94], [-0.84, 7.5, 32.94], [-8.67, 1.58, 32.94], [-10.24, 5.39, 31.66], [-7.51, 7.28, 31.66], [-9.91, 0.08, 30.79], [-1.84, 5.82, 30.79], [-10.32, 1.92, 29.53], [-10.74, 6.07, 29.5], [-8.52, 5.63, 29.51], [-0.65, 3.91, 29.5], [-1.84, 5.83, 28.26], [-9.91, 0.13, 28.21], [-7.56, 7.38, 27.21], [-10.15, 5.47, 27.36], [-9.91, 3.63, 26.13], [-9.52, 7.19, 25.92], [-0.88, 7.5, 26.21], [-8.86, 1.72, 25.76], [-10.08, 5.31, 24.79], [-7.72, 7.35, 24.72]], "largest_force_eV_per_A": 0.017}, "run_times": ["structure search with the learned potential PET-MAD and D3 (186 atoms): 833 s on 16 vCPUs (AMD EPYC).", "r²SCAN+rVV10 potentials and edges of a bulk crystal in our DFT code, 2 runs (3 to 16 atoms): 5 s each on 16 vCPUs (AMD EPYC).", "HSE06 band edges of a bulk crystal in our DFT code, 2 runs (3 to 16 atoms): 9 to 11 s each on 16 vCPUs (AMD EPYC, Intel Xeon).", "r²SCAN+rVV10 relaxation of a slab in our DFT code, 3 runs (42 to 186 atoms): 23 to 635 s each on 16 vCPUs (Intel Xeon).", "r²SCAN+rVV10 single point of a slab in our DFT code, 3 runs (42 to 186 atoms): 33 to 206 s each on 16 vCPUs (AMD EPYC, Intel Xeon)."]}